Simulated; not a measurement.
{"series": "The (111) films of Mo (bcc), with H on the upper face", "what_changes": "the thickness", "about": "These values are gathered from the members' own records, and the series may have further members that aren't given here. A pair of members is compared in the methods that have both. The methods disagree on it if two put it in opposite orders, each by more than any stated margin, and it's otherwise too close to tell if one is within that margin. Signs are counted likewise. A percentage is null where the mean size is within the margin. Agreement between methods doesn't show that they're right.", "quantities": [{"quantity": "the ballistic conductance per area along [10-1], in 1/(fΩ m²)", "methods_and_checks": ["Plane-wave DFT in VASP, for perfect, free-standing cuts through the crystal, relaxed in r²SCAN, and scaled to each other method's lattice. The cover has one atom in each repeat of the bare film, or 5.8 per nm². It's perfectly ordered, so it changes the bands but scatters nothing. Its atoms lie 4.5 Å apart, in rows that are 3.9 Å apart and run at 60° to [10-1] and 30° to [1-21]. Sizes are nominal. The ballistic conductance counts the open channels at 300 K, and isn't a resistivity. It hasn't been checked against measurements."], "members": [{"member": "0.73 nm, of Mo8H", "r²SCAN": 0.496, "PBEsol": 0.488, "RPBE": 0.499}, {"member": "1.18 nm, of Mo13H", "r²SCAN": 0.434, "PBEsol": 0.481, "RPBE": 0.434}], "agreement": {"margin": 0.03, "all methods": {"on_each_member's_sign": {"agree": 2, "disagree": 0}, "on_each_pair's_order": {"agree": 0, "disagree": 0, "too_close_to_tell": 1}}, "PBEsol against r²SCAN": {"on_each_member's_sign": {"agree": 2, "disagree": 0}, "on_each_pair's_order": {"agree": 0, "disagree": 0, "too_close_to_tell": 1}, "mean_difference": 0.0195, "mean_absolute_difference_as_percent_of_the_mean_size": 5.9, "mean_absolute_difference_in_changes_between_members_as_percent_of_their_mean_size": 88.7}, "RPBE against r²SCAN": {"on_each_member's_sign": {"agree": 2, "disagree": 0}, "on_each_pair's_order": {"agree": 1, "disagree": 0}, "mean_difference": 0.0015, "mean_absolute_difference_as_percent_of_the_mean_size": 0.3, "mean_absolute_difference_in_changes_between_members_as_percent_of_their_mean_size": 4.8}}}, {"quantity": "the ballistic conductance per area along [1-21], in 1/(fΩ m²)", "methods_and_checks": ["Plane-wave DFT in VASP, for perfect, free-standing cuts through the crystal, relaxed in r²SCAN, and scaled to each other method's lattice. The cover has one atom in each repeat of the bare film, or 5.8 per nm². It's perfectly ordered, so it changes the bands but scatters nothing. Its atoms lie 4.5 Å apart, in rows that are 3.9 Å apart and run at 60° to [10-1] and 30° to [1-21]. Sizes are nominal. The ballistic conductance counts the open channels at 300 K, and isn't a resistivity. It hasn't been checked against measurements."], "members": [{"member": "0.73 nm, of Mo8H", "r²SCAN": 0.513, "PBEsol": 0.508, "RPBE": 0.518}, {"member": "1.18 nm, of Mo13H", "r²SCAN": 0.476, "PBEsol": 0.508, "RPBE": 0.474}], "agreement": {"margin": 0.04, "all methods": {"on_each_member's_sign": {"agree": 2, "disagree": 0}, "on_each_pair's_order": {"agree": 0, "disagree": 0, "too_close_to_tell": 1}}, "PBEsol against r²SCAN": {"on_each_member's_sign": {"agree": 2, "disagree": 0}, "on_each_pair's_order": {"agree": 0, "disagree": 0, "too_close_to_tell": 1}, "mean_difference": 0.0135, "mean_absolute_difference_as_percent_of_the_mean_size": 3.7, "mean_absolute_difference_in_changes_between_members_as_percent_of_their_mean_size": null}, "RPBE against r²SCAN": {"on_each_member's_sign": {"agree": 2, "disagree": 0}, "on_each_pair's_order": {"agree": 0, "disagree": 0, "too_close_to_tell": 1}, "mean_difference": 0.0015, "mean_absolute_difference_as_percent_of_the_mean_size": 0.7, "mean_absolute_difference_in_changes_between_members_as_percent_of_their_mean_size": null}}}, {"quantity": "the adsorption energy over half a molecule, in eV", "methods_and_checks": ["Plane-wave DFT in VASP, for perfect, free-standing cuts through the crystal, relaxed in r²SCAN, and scaled to each other method's lattice. The cover has one atom in each repeat of the bare film, or 5.8 per nm². It's perfectly ordered, so it changes the bands but scatters nothing. Its atoms lie 4.5 Å apart, in rows that are 3.9 Å apart and run at 60° to [10-1] and 30° to [1-21]. Sizes are nominal. The ballistic conductance counts the open channels at 300 K, and isn't a resistivity. It hasn't been checked against measurements."], "members": [{"member": "0.73 nm, of Mo8H", "r²SCAN": -0.84, "PBEsol": -0.84, "RPBE": -0.63}, {"member": "1.18 nm, of Mo13H", "r²SCAN": -0.68, "PBEsol": -0.69, "RPBE": -0.48}], "agreement": {"margin": 0.03, "all methods": {"on_each_member's_sign": {"agree": 2, "disagree": 0}, "on_each_pair's_order": {"agree": 1, "disagree": 0}}, "PBEsol against r²SCAN": {"on_each_member's_sign": {"agree": 2, "disagree": 0}, "on_each_pair's_order": {"agree": 1, "disagree": 0}, "mean_difference": -0.005, "mean_absolute_difference_as_percent_of_the_mean_size": 0.7, "mean_absolute_difference_in_changes_between_members_as_percent_of_their_mean_size": 6.2}, "RPBE against r²SCAN": {"on_each_member's_sign": {"agree": 2, "disagree": 0}, "on_each_pair's_order": {"agree": 1, "disagree": 0}, "mean_difference": 0.205, "mean_absolute_difference_as_percent_of_the_mean_size": 27.0, "mean_absolute_difference_in_changes_between_members_as_percent_of_their_mean_size": 6.2}}}]}